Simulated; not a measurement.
{"formula": "SrCaCu2", "space_group": "R3m", "property": "Bader charges", "method": {"name": "r²SCAN+rVV10, with Bader's analysis of the density", "program": "our DFT code", "known_error": "In our tests on over 100 crystals, our DFT code's and VASP's mean charges of an element differed by 0.01 e in the median, and by about 0.3 e at most, in perchlorates, where our DFT code's match a calculation with all the electrons."}, "notes": ["A Bader charge is not an oxidation state: in a salt it's usually smaller, and in an alloy it also counts how the atoms share the space.", "Our own script averages the atoms' charges, and gives any maximum of the density on a bond between two like atoms of a non-metal or metalloid to those atoms.", "Electrons between the atoms, as in an electride, count as an atom's unless the density has a maximum there."], "caution": "The crystal's structure or ground state is in some doubt; see the notes after the results.", "structure": {"cell": {"a": 4.2, "c": 22.222}, "sites": [["Sr", "3a", 0, 0, 0], ["Ca", "3a", 0, 0, 0.1733], ["Cu", "3a", 0, 0, 0.4256], ["Cu", "3a", 0, 0, 0.7595]], "relaxed_in": "r²SCAN+rVV10", "starting_structure": "a guess, made by putting other elements into another crystal's structure, and relaxing or resizing it with learned potentials"}, "values": {"mean_charges_e": {"Sr": 1.07, "Ca": 0.84, "Cu": -0.95}, "mean_basin_volumes_Å3": {"Sr": 29.1, "Ca": 30.9, "Cu": 26.6}}, "ground_state": {"method": "r²SCAN+rVV10", "program": "our DFT code", "energy_above_hull_meV_per_atom": 13, "magnetic_order": "none"}, "notes_on_the_results": {"notes": ["The remaining notes are on the crystal's structure and ground state.", "Learned potentials relaxed some other structures of this formula and put them higher, and DFT didn't calculate them, so one may still be lower."]}, "run_times": {"this_property": ["Our DFT code, r²SCAN+rVV10 single point with Bader charges (4 atoms, 2,048 k-points): 39 s on 4 vCPUs (AMD EPYC)."]}}